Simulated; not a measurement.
{"formula": "CsLi2TaSe4", "space_group": "Ama2", "property": "band gap", "method": {"name": "HSE06, without phonons or spin–orbit coupling, but for the values that name the coupling", "program": "dft", "known_error": "In our tests on 150 semiconductors to which it gave 1 to 4 eV, HSE06 missed the measured gap by 0.3 eV on average, and was up to about 1 eV too narrow in ionic ones."}, "notes": ["The change that spin–orbit coupling makes to the gap is from HSE06 made self-consistent with it.", "Coordinates of k are in the reciprocal axes of the conventional cell."], "structure": {"cell": {"a": 7.947, "b": 19.918, "c": 6.15}, "sites": [["Cs", "4b", 0.25, 0.1819, 0], ["Li", "4a", 0, 0, 0.3112], ["Li", "4b", 0.25, 0.3943, 0.2543], ["Ta", "4b", 0.25, 0.3829, 0.755], ["Se", "4b", 0.25, 0.2915, 0.5071], ["Se", "4b", 0.25, 0.4858, 0.5482], ["Se", "8c", 0.0057, 0.3823, 0.9841]], "relaxed_in": "r²SCAN+rVV10", "starting_structure": "a guess, made by putting other elements into another crystal's structure, and relaxing or resizing it with learned potentials"}, "values": {"band_gap_eV": 3.02, "gap_type": "indirect", "valence_top_at": "zone-boundary point k = (0, 1, 0)", "conduction_bottom_at": "Γ", "least_direct_gap_eV": 3.12, "least_direct_gap_at": "zone-boundary point k = (0, 1, 0)", "band_gap_with_spin_orbit_eV": 3.0, "least_direct_gap_with_spin_orbit_eV": 3.09}, "ground_state": {"method": "r²SCAN+rVV10", "program": "dft", "energy_above_hull_meV_per_atom": 10, "band_gap_eV": 2.47, "band_gap_with_spin_orbit_eV": 2.46, "magnetic_order": "none"}, "run_times": {"this_property": ["HSE06 single point with band energies (16 atoms, 36 k-points, bands at 4 k-points): 40 s on 32 vCPUs (Intel Xeon).", "HSE06 single point with band energies (16 atoms, 15 k-points, bands at 1 k-point): 23 s on 16 vCPUs (Intel Xeon).", "HSE06+SOC single point with band energies (16 atoms, 15 k-points, bands at 1 k-point): 2.7 min on 32 vCPUs (Intel Xeon).", "Together these used 1.9 vCPU-hours."]}}